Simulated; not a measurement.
{"formula": "Lu15ScO24", "space_group": "C2", "property": "lattice thermal conductivity", "of": {"temperature_K": 300}, "method": {"name": "the phonons' Boltzmann equation with three-phonon, four-phonon and isotope scattering, and wave-like tunnelling between branches, on forces from r²SCAN", "program": "The DFT code, phono3py 4.13 and FourPhonon 1.3, with our own scripts for the force constants", "known_error": "In our test of r²SCAN near 300 K on 44 crystals that are bonded in three dimensions, it lay typically 13% above single crystals' measured values and 50% above polycrystals', and one in ten was off by a factor of 2."}, "notes": ["Lu and Sc are ordered here on sites with like surroundings, over which a real sample may mix them at random. The conductivity is the ordered model's. Scattering by disorder is left out, so the disordered alloy's may be several times lower, above all where it mixes unlike masses.", "The conductivity is a mean over directions, for the perfect lattice as it is at 0 K, whether or not that survives to this temperature.", "The force constants were fitted to the forces in 142 randomly displaced supercells, with Born charges found by perturbation theory with r²SCAN.", "The strongest bonds set the cubic forces' share, which says little of a loosely held atom.", "The carriers' medians are weighted by the heat that each mode carries, and that of the free path needn't be the product of the other two. These medians follow whichever modes still carry the heat, so more scattering can raise them.", "Branches are counted from the lowest at each wavevector.", "The phonons' mesh has 150 wavevectors, and a listed mode's share of the heat is that of all its equivalent wavevectors together. The modes nearest Γ also stand for the longer waves that the mesh misses, so their shares, and those of the lowest frequencies, depend on the mesh.", "Tunnelling between branches is in the conductivity, and is left out of the shares of the heat and of the medians.", "An element's sites are numbered in the order in which the structure lists them.", "Wavevectors q are in the reciprocal axes of the conventional cell.", "The remaining notes are on the crystal's structure and ground state.", "The gap in r²SCAN is typically 20 to 30% too narrow, by our tests."], "values": {"conductivity_W_per_m_K": 11, "conductivity_by_axis_W_per_m_K": {"a": 10, "b": 11, "c": 11}, "principal_conductivities_W_per_m_K": [10, 11, 11], "isotopically_pure_conductivity_W_per_m_K": 11, "conductivity_in_100_nm_grains_W_per_m_K": 4.9, "conductivity_by_axis_within_one_100_nm_grain_W_per_m_K": {"a": 4.6, "b": 4.8, "c": 4.8}, "frequency_below_which_heat_is_carried_in_100_nm_grains_cm-1": {"50%": 63, "90%": 131}, "percent_of_heat_by_the_lowest_three_branches_in_100_nm_grains": 59, "lattice_thermal_diffusivity_mm2_per_s": 4.4, "isochoric_heat_capacity_MJ_per_m3_K": 2.42, "heat_carriers": {"median_free_path_nm": 160, "median_speed_km_per_s": 2.6, "median_lifetime_ps": 43, "percent_of_heat_capacity_that_carries_half_the_heat": 0.48}, "frequency_below_which_heat_is_carried_cm-1": {"50%": 49, "90%": 95}, "percent_of_heat_by_frequency_cm-1": {"0 to 40": 34, "40 to 60": 33, "60 to 80": 18, "80 to 100": 7, "100 to 120": 3, "120 to 140": 2, "over 140": 4}, "percent_of_heat_by_branch": {"1": 29, "2": 23, "3": 27, "4": 3, "5": 1, "6": 2, "7 to 120": 14}, "modes_that_carry_the_most_heat": [{"branch": 3, "at": "q = (0, 1/5, 0)", "equivalent_wavevectors": 2, "frequency_cm-1": 33, "speed_km_per_s": 5.1, "lifetime_ps": 130, "percent_of_heat": 4.8}, {"branch": 3, "at": "q = (1/3, 0, −1/5)", "equivalent_wavevectors": 2, "frequency_cm-1": 41, "speed_km_per_s": 5.2, "lifetime_ps": 64, "percent_of_heat": 3.1}, {"branch": 3, "at": "q = (1/3, 1/5, −1/5)", "equivalent_wavevectors": 4, "frequency_cm-1": 54, "speed_km_per_s": 5.2, "lifetime_ps": 39, "percent_of_heat": 3.0}, {"branch": 3, "at": "q = (0, 0, 1/5)", "equivalent_wavevectors": 2, "frequency_cm-1": 49, "speed_km_per_s": 5.1, "lifetime_ps": 52, "percent_of_heat": 2.9}, {"branch": 1, "at": "q = (1/3, 0, −1/5)", "equivalent_wavevectors": 2, "frequency_cm-1": 21, "speed_km_per_s": 2.7, "lifetime_ps": 220, "percent_of_heat": 2.8}, {"branch": 3, "at": "q = (0, 1/5, 1/5)", "equivalent_wavevectors": 4, "frequency_cm-1": 60, "speed_km_per_s": 5.1, "lifetime_ps": 32, "percent_of_heat": 2.8}, {"branch": 3, "at": "q = (1/3, 0, 0)", "equivalent_wavevectors": 2, "frequency_cm-1": 55, "speed_km_per_s": 5.0, "lifetime_ps": 58, "percent_of_heat": 2.7}, {"branch": 1, "at": "q = (0, 0, 1/5)", "equivalent_wavevectors": 2, "frequency_cm-1": 24, "speed_km_per_s": 2.6, "lifetime_ps": 190, "percent_of_heat": 2.6}], "heat_capacity_weighted_anharmonic_linewidth_percent_of_frequency": 1.3, "cubic_forces_at_classical_thermal_displacements_percent_of_harmonic": 14, "four_phonon_percent_of_heat_carrying_phonons_scattering": 2, "tunnelling_percent_of_conductivity": 5}, "structure": {"cell": {"a": 14.585, "b": 10.322, "c": 10.327, "beta": 134.9}, "sites": [["Lu", "2a", 0, -0.0006, 0], ["Lu", "2a", 0, 0.5, 0], ["Lu", "2b", 0, 0.0658, 0.5], ["Lu", "4c", 0.0004, 0.7814, 0.7491], ["Lu", "4c", 0.0014, 0.2846, 0.75], ["Lu", "4c", 0.2157, 0.5337, 0.4672], ["Lu", "4c", 0.2178, 0.0324, 0.9685], ["Lu", "4c", 0.2488, 0.2844, 0.7155], ["Lu", "4c", 0.249, 0.7815, 0.781], ["Sc", "2b", 0, 0.5666, 0.5], ["O", "4c", 0.0938, 0.4173, 0.4893], ["O", "4c", 0.0978, 0.1533, 0.9892], ["O", "4c", 0.0979, 0.6531, 0.2063], ["O", "4c", 0.0978, 0.9123, 0.706], ["O", "4c", 0.1269, 0.6364, 0.7748], ["O", "4c", 0.1298, 0.1429, 0.4767], ["O", "4c", 0.1302, 0.4245, 0.9788], ["O", "4c", 0.1303, 0.9246, 0.2834], ["O", "4c", 0.1376, 0.6837, 0.5202], ["O", "4c", 0.1416, 0.8794, 0.0211], ["O", "4c", 0.1427, 0.1847, 0.7629], ["O", "4c", 0.1426, 0.3797, 0.2645]], "relaxed_in": "r²SCAN", "starting_structure": "a guess, made by putting other elements into another crystal's structure, and relaxing or resizing it with learned potentials"}, "ground_state": {"method": "r²SCAN", "program": "dft", "energy_above_hull_meV_per_atom": 4, "magnetic_order": "none"}, "notes_on_the_results": {"notes": ["The direction of the lowest principal value lies 2° from a.", "The conductivity would be 2% higher without four-phonon scattering, and unchanged in the relaxation-time approximation.", "Our own correction for the longest sound waves, which phono3py's mesh samples poorly, gives 18% of the conductivity.", "The grains' walls are taken to scatter every phonon. The conductivity in grains includes 0.53 W/(m K) of tunnelling, which was calculated again with the walls' scattering added to the modes' widths. The values by axis within one grain include tunnelling.", "Tunnelling isn't calculated again for the mean values without four-phonon scattering and with one isotope of each element, but is held at 0.51 W/(m K).", "By the fitted force constants, the lowest optical mode at Γ is 82 cm⁻¹, with 96% of its kinetic energy on Lu (41% on Lu5 and 30% on Lu4); and the lowest mode of the waves that double the cell, at q = (1/2, 1/2, 0), is 55 cm⁻¹, with 91% of its kinetic energy on Lu (17% on Lu5 and 13% on Lu7). A mode can be low because its atoms are heavy, so these shares needn't show which atom is held most loosely.", "A separate calculation of its harmonic spectrum, by frozen waves, found no imaginary mode at its own wavevectors."]}, "run_times": {"this_property": ["Drawing of randomly displaced supercells: 10 s on 4 vCPUs (Intel Xeon).", "r²SCAN single point, 146 runs: from 13 s (200 atoms, 1 k-point) to 3.3 min (200 atoms, 4 k-points) on 16 vCPUs, summing to 2.3 h.", "r²SCAN DFPT permittivity and Born charges with their ground state (40 atoms, 24 k-points, further k-points of its own for the field's response): 2.1 min on 16 vCPUs (Intel Xeon).", "phono3py and FourPhonon, phonon Boltzmann transport with three-phonon scattering and randomly sampled four-phonon processes, after a fit of force constants to given forces (40 atoms, 150 three-phonon q-points): 61 min on 16 vCPUs (Intel Xeon).", "Together these used 53 vCPU-hours."]}}